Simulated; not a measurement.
{"property": "nucleation of a metal on a surface: a small cluster, flat against heaped", "metal": "Cu", "atoms": 4, "substrate": "monolayer 1T-SnS₂", "series": ["Cu clusters on monolayer 1T-SnS₂, by the number of atoms", "Clusters of 4 atoms on monolayer 1T-SnS₂, by the metal", "Clusters of 4 Cu atoms, by the substrate"], "slab": "It's one free-standing layer. Its cell has 48 atoms.", "method": "Plane-wave PAW DFT, with a dipole correction, a 2×2 k-mesh and 0.03 eV of Gaussian smearing, from which the energies are extrapolated to none. r²SCAN+rVV10 (cutoff 450 eV) chose the structures. PBEsol (420 eV) and rev-vdW-DF2 (420 eV) relaxed those again wherever they give a value, with no wider search. Each of these has its own lattice constant. HSE06+D3(BJ) (420 eV) gives single points on r²SCAN+rVV10's structures. In the DFT code each final energy had a search for lower electronic states with collinear spins, which doesn't try every magnetic order. There is no spin–orbit, zero-point or thermal term, and no vibrations were calculated. The free atom is in each method's lowest state, which needn't be the real atom's.", "search": "The learned potentials PET-MAD-S v1.6.0 and PET-OMat-S v1.0.0 (with D3) and a third one relaxed 450 random, grown and altered starts, and any that split or came within 4.3 Å of its periodic image was dropped. r²SCAN+rVV10 at 450 eV on a 1×1 k-mesh shifted off Γ began to relax 20 of their low structures, and went on with 7, of which 4 had the full settings. A potential also chose some of the relaxations' steps, but every structure here ends on DFT's own forces (at most 0.06 eV/Å, or 0.08 in the other relaxed methods).", "definitions": "A cluster is heaped if an atom sits on top of others, or stands over 1.2 Å above one and clearly further from the slab, so an upright one counts. Any other is called flat, and can be tilted, puckered or even three-dimensional. Either may be a saddle. One under which a bond of the slab has parted counts apart, as reacted. Reactions, alloying and defects weren't searched for. But for their difference, the energies are of the lower of flat and heaped, and a positive binding is a gain.", "known_errors": "This method missed our own marks against measurements. In r²SCAN+rVV10, dimers' binding on metals had a median error of 47% (0.09 eV; always guessing the measured median gives 34%), too strong in 6 of 14, with the right sign in 10 of 11 changes over 0.1 eV. Lone atoms' binding, nearly all on metals, had a median error of 26% (0.53 eV; always guessing the measured median gives 15%), too strong in 21 of 26, with the right sign in 48 of 62 changes over 0.1 eV. Whether the flat cluster of six is the lower gave the observed wetting in 50 of 59 pairs, and wrongly said 'wets' in 9 and 'does not wet' in 0, while guessing that metals alone are wetted gets 50. No nitride, silica or passivated face was among these. A search of twice the effort from another seed, on 25 random pairs of this sort, ended over 0.1 eV lower for 8 of 129 structures and as much higher for 1 (by at most 1.2 eV, or 11% of that one's binding against free atoms). It found 6 forms that the first hadn't, and missed 3. With a denser mesh (and a metal one layer thicker) or a wider sheet, the binding per atom of 12 clusters of four against free atoms moved by at most 0.09 eV (2%). Heaped less flat moved by at most 0.11 eV (10% of its mean size), but for one case whose new search missed the lowest heap, by 2.0 eV.", "doubts": ["Some of these results are doubtful; see the notes after them."], "note": "Its flat form's atoms differ in height by 1.9 Å, so that form isn't a level layer.", "energies_eV": {"heaped less flat, for the whole cluster (positive if flat is lower)": {"r²SCAN+rVV10": 0.16, "PBEsol": -0.09, "rev-vdW-DF2": 0.02, "HSE06+D3(BJ)": 0.31}, "binding per atom, against lone adatoms": {"r²SCAN+rVV10": -0.34, "PBEsol": -0.43, "rev-vdW-DF2": -0.37, "HSE06+D3(BJ)": -0.24}, "energy per atom over the bulk metal": {"r²SCAN+rVV10": 1.31, "PBEsol": 1.15, "rev-vdW-DF2": 1.03}, "binding per atom, against free atoms": {"r²SCAN+rVV10": 2.83, "PBEsol": 2.93, "rev-vdW-DF2": 2.57, "HSE06+D3(BJ)": 2.43}, "binding against two clusters, of 2 and 2 atoms": {"r²SCAN+rVV10": -0.63, "PBEsol": -0.98, "rev-vdW-DF2": -0.75, "HSE06+D3(BJ)": -0.52}}, "agreement_on_the_sign": {"heaped less flat, for the whole cluster (positive if flat is lower)": "the methods disagree", "binding per atom, against lone adatoms": "all 4 methods agree"}, "reacted_over_the_lowest_intact_in_r²SCAN+rVV10_eV": -2.18, "structures_in_r²SCAN+rVV10": {"surface_cell_ang": [[14.62, 0.0], [7.31, 12.66]], "flat": {"shape": "three-dimensional", "raised_atoms": 0, "distances_between_neighbours_ang": [2.3, 2.32, 2.32, 2.61, 2.61], "each_atom's_nearest_in_the_slab_ang": ["S 2.16", "S 2.23, S 2.30, S 2.30, Sn 2.49", "S 2.16", "S 2.16"], "heights_over_the_clean_slab's_highest_atom_but_H_ang": [2.04, 0.17, 1.98, 2.04], "largest_move_of_a_slab_atom_but_H_ang": 0.85, "bader_charge_e": 1.04, "atoms'_Hirshfeld_moments_muB": [0.0, 0.0, 0.0, 0.0], "moment_of_the_cell_muB": 0.0, "highest_filled_and_lowest_empty_level_on_the_mesh_from_the_vacuum_eV": [-5.02, -4.75], "binding_within_the_cluster_lifted_off_and_frozen_eV": 6.12, "binding_of_that_frozen_cluster_to_the_slab_eV": 5.2, "distance_to_its_periodic_image_ang": 11.9, "atoms_from_its_middle_ang": ["Cu 0.71 -0.92 0.48", "Cu 1.35 0.78 -1.39", "Cu -1.61 -0.93 0.42", "Cu -0.44 1.07 0.48"], "nearest_slab_atoms_ang": ["S -2.38 -1.37 -1.54", "S -0.63 1.95 -1.49", "S 1.37 -1.53 -1.49", "S 3.28 1.89 -1.45", "Sn 1.33 0.77 -3.88"]}, "heaped": {"shape": "three-dimensional", "raised_atoms": 1, "distances_between_neighbours_ang": [2.31, 2.42, 2.42, 2.44, 2.44, 3.19], "each_atom's_nearest_in_the_slab_ang": ["S 3.42", "S 2.28, S 2.28", "S 2.32, S 2.34, S 2.49", "S 2.32, S 2.34, S 2.49"], "heights_over_the_clean_slab's_highest_atom_but_H_ang": [3.0, 1.41, 1.18, 1.18], "largest_move_of_a_slab_atom_but_H_ang": 0.37, "bader_charge_e": 1.18, "atoms'_Hirshfeld_moments_muB": [0.0, 0.0, 0.0, 0.0], "moment_of_the_cell_muB": 0.0, "work_function_eV": 4.63, "binding_within_the_cluster_lifted_off_and_frozen_eV": 5.89, "binding_of_that_frozen_cluster_to_the_slab_eV": 5.27, "distance_to_its_periodic_image_ang": 11.4, "atoms_from_its_middle_ang": ["Cu 0.00 -0.35 1.30", "Cu 0.00 1.34 -0.28", "Cu -1.60 -0.49 -0.51", "Cu 1.60 -0.49 -0.51"], "nearest_slab_atoms_ang": ["S 1.72 1.67 -1.74", "S -1.72 1.66 -1.74", "S 3.44 -1.37 -1.61", "S -3.44 -1.37 -1.62", "S 0.00 -1.45 -1.93", "Sn 0.00 0.66 -3.53"]}, "reacted": {"shape": "planar", "distances_between_neighbours_ang": [2.49, 2.53, 2.56, 2.73], "each_atom's_nearest_in_the_slab_ang": ["S 2.30, S 2.34, S 2.38, Sn 2.55", "S 2.14, S 2.14", "S 2.28, S 2.33, S 2.35", "S 2.15, S 2.17"], "heights_over_the_clean_slab's_highest_atom_but_H_ang": [0.52, 0.89, 0.8, 0.68], "slab_bonds_parted": {"S–Sn": 3}, "largest_move_of_a_slab_atom_but_H_ang": 2.05, "bader_charge_e": 1.7, "atoms'_Hirshfeld_moments_muB": [0.0, 0.0, 0.0, 0.0], "moment_of_the_cell_muB": 0.0, "highest_filled_and_lowest_empty_level_on_the_mesh_from_the_vacuum_eV": [-5.48, -5.12], "distance_to_its_periodic_image_ang": 11.1, "atoms_from_its_middle_ang": ["Cu 0.02 1.91 -0.20", "Cu 1.72 0.07 0.17", "Cu 0.03 -1.85 0.08", "Cu -1.78 -0.13 -0.05"], "nearest_slab_atoms_ang": ["S -0.09 0.07 1.31", "S 3.54 -0.15 -0.95", "S -3.87 0.14 -0.48", "S -1.90 3.12 -0.55", "S 1.77 -3.00 -0.94", "S 2.03 3.06 -0.58", "S -1.56 -3.41 -0.67", "Sn 0.02 1.79 -2.75", "Sn -1.56 -1.07 -2.50", "Sn 2.09 -1.27 -2.82"]}}, "states_in_HSE06+D3(BJ)": {"flat": {"moment_of_the_cell_muB": 0.0, "highest_filled_and_lowest_empty_level_on_the_mesh_from_the_vacuum_eV": [-5.14, -4.53]}, "heaped": {"moment_of_the_cell_muB": 0.0, "work_function_eV": 4.48}, "clean slab": {"band_edges_from_the_vacuum_on_a_3x3_mesh_through_Gamma_eV": [-7.41, -4.94]}, "D3's_part_of_heaped_less_flat_which_can_jump_with_coordination_eV": 0.0}, "lone_adatom": {"binding_against_the_free_atom_eV": {"r²SCAN+rVV10": 3.17, "PBEsol": 3.36, "rev-vdW-DF2": 2.93, "HSE06+D3(BJ)": 2.67}, "in_r²SCAN+rVV10": {"each_atom's_nearest_in_the_slab_ang": ["S 2.22, S 2.22, S 2.23, Sn 2.48"], "heights_over_the_clean_slab's_highest_atom_but_H_ang": [0.1], "largest_move_of_a_slab_atom_but_H_ang": 0.91, "bader_charge_e": 0.46, "atoms'_Hirshfeld_moments_muB": [0.2], "moment_of_the_cell_muB": 1.0, "highest_filled_and_lowest_empty_level_on_the_mesh_from_the_vacuum_eV": [-5.49, -5.35]}}, "free_atom's_unpaired_electrons": {"r²SCAN+rVV10": 1.0, "PBEsol": 1.0, "rev-vdW-DF2": 1.0, "HSE06+D3(BJ)": 1.0}, "bulk_metal_cohesive_energy_eV": {"r²SCAN+rVV10": 4.14, "PBEsol": 4.08, "rev-vdW-DF2": 3.6}, "clean_slab_in_r²SCAN+rVV10": {"band_edges_from_the_vacuum_on_a_3x3_mesh_through_Gamma_eV": [-7.12, -5.16]}, "other_runs": "Those of the lone adatom, the clean slab and the other references are in this pair's record of two atoms, and each smaller cluster's in its own.", "notes_on_the_results": {"doubts": ["With 3 Cu, a flat structure that was about 1.3 eV lower on the rough settings didn't keep that form as it was relaxed further. So the flat one that is left lies high, and the energies that would rest on it are left out.", "With 3 and 4 Cu a reacted structure lies lower in r²SCAN+rVV10, so the intact ones that the energies use are only metastable."]}, "run_times": ["relaxations with a learned potential, and not DFT, 5 runs (52 atoms): 1 to 27 s each on one shared H100.", "search for a cluster's structures on the learned potential PET-MAD-S v1.6.0 (52 atoms): 180 s on 8 vCPUs (Intel Xeon).", "search for a cluster's structures on the learned potential PET-OMat-S v1.0.0 (52 atoms): 163 s on 8 vCPUs (AMD EPYC).", "r²SCAN+rVV10 points of a first look at a cluster, in the DFT code, 9 runs (52 atoms): 100 to 273 s each on 8 vCPUs (AMD EPYC, AMD EPYC 9755, Intel Xeon).", "r²SCAN+rVV10 points of a first look at a cluster (first steps chosen on PET-MAD-S v1.6.0, corrected to them), in the DFT code, 5 runs (52 atoms): 125 to 200 s each on 8 vCPUs (AMD EPYC, AMD EPYC 9755, Intel Xeon).", "r²SCAN+rVV10 points of a first look at a cluster (first steps chosen on PET-OMat-S v1.0.0, corrected to them), in the DFT code, 6 runs (52 atoms): 97 to 356 s each on 8 vCPUs (AMD EPYC, AMD EPYC 9755, Intel Xeon).", "r²SCAN+rVV10 points that relax a cluster (first steps chosen on PET-OMat-S v1.0.0, corrected to them), in the DFT code (52 atoms): 42 s on 8 vCPUs (AMD EPYC).", "r²SCAN+rVV10 points that relax a cluster, in the DFT code, 5 runs (52 atoms): 146 to 228 s each on 8 vCPUs (AMD EPYC 9755, Intel Xeon).", "r²SCAN+rVV10 points that relax a cluster (first steps chosen on PET-MAD-S v1.6.0, corrected to them), in the DFT code (52 atoms): 55 s on 8 vCPUs (Intel Xeon).", "r²SCAN+rVV10 points that relax a cluster, with the search for lower states (first steps chosen on PET-OMat-S v1.0.0, corrected to them), in the DFT code (52 atoms): 208 s on 16 vCPUs (AMD EPYC).", "r²SCAN+rVV10 points that relax a cluster, with the search for lower states (first steps chosen on PET-MAD-S v1.6.0, corrected to them), in the DFT code (52 atoms): 559 s on 16 vCPUs (Intel Xeon).", "r²SCAN+rVV10 points that relax a cluster, with the search for lower states, in the DFT code, 2 runs (52 atoms): 407 to 635 s each on 16 vCPUs (Intel Xeon).", "PBEsol points that relax a cluster, with the search for lower states (first steps chosen on PET-OMat-S v1.0.0, corrected to them), in the DFT code (52 atoms): 137 s on 16 vCPUs (Intel Xeon).", "rev-vdW-DF2 points that relax a cluster, with the search for lower states (first steps chosen on PET-OMat-S v1.0.0, corrected to them), in the DFT code (52 atoms): 239 s on 16 vCPUs (Intel Xeon).", "HSE06+D3(BJ) single point of a cluster on its slab, with the search for lower states, in the DFT code, 2 runs (52 atoms): 837 to 1,470 s each on 32 vCPUs (Intel Xeon).", "r²SCAN+rVV10 single points of a cluster lifted off its slab, with the search for lower states, in the DFT code, 2 runs (4 atoms): 90 to 99 s each on 8 vCPUs (AMD EPYC 9755).", "PBEsol points that relax a cluster, with the search for lower states (first steps chosen on PET-MAD-S v1.6.0, corrected to them), in the DFT code (52 atoms): 206 s on 16 vCPUs (AMD EPYC 9755).", "rev-vdW-DF2 points that relax a cluster, with the search for lower states (first steps chosen on PET-MAD-S v1.6.0, corrected to them), in the DFT code (52 atoms): 161 s on 16 vCPUs (AMD EPYC)."]}